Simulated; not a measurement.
{"material": "Fm-3m GeTe(100) on Pm-3m KHgF₃(100)", "family": "junctions of semiconductors and insulators", "design": {"substrate": "KHgF3", "film": "GeTe Fm-3m", "fit": 1}, "method": "One abrupt interface between two stoichiometric slabs in vacuum, at 0 K, with the film strained to the substrate. Indices are on the axes of each space group's standard setting. Each crystal was relaxed beforehand in r²SCAN+rVV10 in VASP. The learned potential PET-MAD ranked its faces and endings, and with D3 chose the arrangement, and but for magnetic metals and some other magnets set the film's thinning and inner displacements and each slab's far face, which DFT holds as they are. r²SCAN+rVV10 in our DFT code (PAW, 480 eV, dipole correction) relaxed up to 6 Å on each side of the interface, and the same atoms of each slab alone, for up to three pairs of endings. The values are those of the pair with the highest work of separation less the cost of its two cuts, which is the potential's less what the bare slabs gain in DFT. Band edges are those of the unstrained bulk crystals in HSE06, plus any spin–orbit shift from r²SCAN in VASP, lined up by the atoms' potentials in each slab's middle, and followed to the interface along any field there.", "check_against_measurements": {"summary": "The valence offsets were compared with published measurements on 103 pairs, whatever face was measured, and the conduction offsets on 40, many of them derived from measured gaps. They were 0.91 and 0.93 eV off (root mean square). Half of the valence offsets were within 0.38 eV, but 19 missed by over 1 eV, and the worst by 3.9 eV. Sorted afterwards, those with a face that is said to be made neutral by a partly filled plane, or with a warning of a field, did no better than predicting no change, and those with a gap of over 6 eV were about 1.2 eV off. The work and the dipole are unchecked. About a fifth of the library was added after this comparison: most of its magnets, ordered alloys and semimetals, every crystal of over 24 atoms, and those with Pr, Nd or a noble gas.", "properties": {"valence offset": {"bar": "missed, with a mean error in a change of 0.92 eV, against a bar of 0.35 and 1.76 for predicting no change", "least_change_taken_as_resolved": "0.95 eV"}, "conduction offset": {"bar": "missed, with a mean error in a change of 0.70 eV, against a bar of 0.35 and 1.42 for predicting no change", "least_change_taken_as_resolved": "0.95 eV"}}}, "known_limit": "Our DFT code often warns that a k-mesh, which is shifted off Γ, lacks the crystal's symmetry. For 107 bulk crystals with that warning, the HSE06 gaps were within 0.1 eV of VASP's. Its effect on the slabs is untested.", "warnings": ["Spin–orbit coupling may close or invert GeTe's gap, which these edges don't allow for, so they may be out by a few tenths of an eV.", "Nothing tests how far the two crystals would react in time, or whether this interface could be grown. Other faces, endings or oxygen contents can give very different values."], "caution": "Some of these results are doubtful; see the notes after them.", "substrate": {"formula": "KHgF3", "space_group": "Pm-3m", "lattice_lengths_A": [4.51, 4.51, 4.51], "face": "(100)", "cells_in_the_ending": 1, "outer_planes_before_relaxing": "HgF₂, KF at 2.3 Å", "on_the_relaxed_bare_face": "each element's outermost atom lies at a depth of 0.0 Å for F, 0.4 Å for Hg and 2.7 Å for K", "hse06_gap_eV": 2.17, "r2scan_rvv10_gap_without_spin_orbit_coupling_eV": 1.03, "spin_orbit_coupling_included": true, "bare_ionisation_energy_eV": 6.84, "bare_electron_affinity_eV": 4.67}, "film": {"formula": "GeTe", "space_group": "Fm-3m", "lattice_lengths_A": [5.945, 5.945, 5.945], "face": "(100)", "cells_in_the_ending": 1, "outer_planes_before_relaxing": "GeTe, GeTe at 3.0 Å", "on_the_relaxed_bare_face": "each element's outermost atom lies at a depth of 0.0 Å for Te and 0.3 Å for Ge", "note": "The lattice lengths are the unstrained crystal's, and the bare levels the strained film's.", "hse06_gap_eV": 0.28, "r2scan_rvv10_gap_without_spin_orbit_coupling_eV": 0.12, "spin_orbit_coupling_included": true, "bare_ionisation_energy_eV": 4.2, "bare_electron_affinity_eV": 3.92}, "fit": "5 cells of GeTe(100) on 4 of KHgF₃(100), with [031] along [010], in 81.4 Å² and 180 atoms; the film is strained by −4.0% and −4.0% in the plane and −0.2% along its normal", "values": {"valence_offset_eV": 1.99, "conduction_offset_eV": 0.11, "work_of_separation_J_per_m2": 1.48, "shortest_distance_across_A": 1.8, "interface_dipole_eV": -0.64, "alignment": "between types I and II, as the two conduction edges are nearly level"}, "standard_errors": {"valence_offset_eV": 0.2, "conduction_offset_eV": 0.2, "interface_dipole_eV": 0.2}, "definitions": {"valence_offset_eV": "The film's valence edge less the substrate's.", "conduction_offset_eV": "The film's conduction edge less the substrate's.", "work_of_separation_J_per_m2": "The energy to part the interface into two relaxed slabs, with the film still strained.", "shortest_distance_across_A": "The shortest distance between an atom of the substrate and one of the film.", "interface_dipole_eV": "How far joining raises the film's levels against the substrate's, from where a common vacuum level puts them.", "standard_errors": "Rough allowances for tied endings, a field in a slab, charge in r²SCAN's bands or a semimetal's gap on the k-mesh. They aren't statistical, and leave out the method's own error."}, "search": ["the learned potential PET-MAD, with D3's dispersion, relaxed 32 placings of 2 pairs of endings, and has a work of separation of 1.38 J/m² for this one", "KHgF₃ ends, before relaxing and in one cell of its face, in HgF₂, KF at 2.3 Å", "GeTe ends, before relaxing and in one cell of its face, in GeTe, GeTe at 3.0 Å"], "other_endings": ["in the same DFT with KHgF₃ ending in KF, HgF₂ at 2.3 Å, which ranks 0.69 J/m² behind: valence offset +2.92 eV, conduction offset +1.04 eV, dipole +0.74 eV and work of separation 0.83 J/m², with a bare ionisation energy of 6.39 eV for KHgF₃ and Ge–F nearest across (its joined cell's furthest atom, of F, moved 2.28 Å; less sure, for a field in a slab, charge in r²SCAN's own bands, states deep in a bare slab's gap, a rearranged joined cell and the start of a reaction or of mixing)"], "bonding": "shortest distance across 1.80 Å (Ge–F, the film's atom first); contacts within 1.17 times their covalent radii and 0.7 Å of both atoms' shortest: Ge–F 4.9 per nm² at 1.80–1.85 Å, Ge–Hg 2.5 per nm² at 2.50–2.51 Å, Te–Hg 2.5 per nm² at 2.66–2.67 Å", "structure": {"cell_A": [[9.02, 0.0, 0.0], [0.0, 9.02, 0.0], [0.0, 0.0, 57.6]], "symbols": "K F Hg F F K F Hg F F K F Hg F F K F Hg F F K F Hg F F K F Hg F F K F Hg F F K F Hg F F K F Hg F F K F Hg F F K F Hg F F K F Hg F F K F Hg F F K F Hg F F K F Hg F F K F Hg F F K F Hg F F K F Hg F F K F Hg F F K F Hg F F Ge Te Ge Te Ge Te Ge Te Ge Te Ge Te Ge Te Ge Te Ge Te Ge Te Ge Te Ge Te Ge Te Ge Te Ge Te Ge Te Ge Te Ge Te Ge Te Ge Te Ge Te Ge Te Ge Te Ge Te Ge Te Ge Te Ge Te Ge Te Ge Te Ge Te Ge Te Ge Te Ge Te Ge Te Ge Te Ge Te Ge Te Ge Te Ge Te Ge Te", "substrate_atoms": 100, "positions_from_the_learned_potential_A": [[8.9, 8.71, 7.43], [2.13, 2.97, 7.07], [2.06, 2.16, 9.14], [8.83, 1.91, 8.83], [1.76, 8.96, 9.67], [8.74, 0.01, 11.48], [2.73, 2.24, 11.32], [2.26, 2.26, 13.54], [0.0, 2.26, 13.54], [2.26, 0.0, 13.54], [0.0, 0.0, 15.8], [2.26, 2.26, 15.8], [2.26, 2.26, 18.05], [0.0, 2.26, 18.05], [2.26, 0.0, 18.05], [0.0, 0.0, 20.31], [2.26, 2.26, 20.31], [2.26, 2.26, 22.56], [0.0, 2.26, 22.56], [2.26, 0.0, 22.56], [0.09, 0.07, 24.33], [1.65, 2.66, 24.85], [2.47, 1.88, 26.7], [8.94, 2.88, 27.54], [2.51, 8.97, 25.44], [8.9, 4.2, 7.43], [2.13, 7.48, 7.07], [2.06, 6.67, 9.14], [8.83, 6.42, 8.83], [1.76, 4.45, 9.67], [8.74, 4.52, 11.48], [2.73, 6.75, 11.32], [2.26, 6.77, 13.54], [0.0, 6.77, 13.54], [2.26, 4.51, 13.54], [0.0, 4.51, 15.8], [2.26, 6.77, 15.8], [2.26, 6.77, 18.05], [0.0, 6.77, 18.05], [2.26, 4.51, 18.05], [0.0, 4.51, 20.31], [2.26, 6.77, 20.31], [2.26, 6.77, 22.56], [0.0, 6.77, 22.56], [2.26, 4.51, 22.56], [8.95, 4.51, 24.31], [1.89, 6.11, 24.83], [2.59, 7.04, 26.76], [0.04, 0.06, 26.98], [3.1, 4.43, 27.51], [4.39, 8.71, 7.43], [6.64, 2.97, 7.07], [6.57, 2.16, 9.14], [4.32, 1.91, 8.83], [6.27, 8.96, 9.67], [4.23, 0.01, 11.48], [7.24, 2.24, 11.32], [6.77, 2.26, 13.54], [4.51, 2.26, 13.54], [6.77, 0.0, 13.54], [4.51, 0.0, 15.8], [6.77, 2.26, 15.8], [6.77, 2.26, 18.05], [4.51, 2.26, 18.05], [6.77, 0.0, 18.05], [4.51, 0.0, 20.31], [6.77, 2.26, 20.31], [6.77, 2.26, 22.56], [4.51, 2.26, 22.56], [6.77, 0.0, 22.56], [4.93, 8.99, 24.54], [7.12, 1.71, 24.91], [6.38, 2.67, 26.72], [4.4, 2.34, 25.6], [5.17, 0.2, 27.51], [4.39, 4.2, 7.43], [6.64, 7.48, 7.07], [6.57, 6.67, 9.14], [4.32, 6.42, 8.83], [6.27, 4.45, 9.67], [4.23, 4.52, 11.48], [7.24, 6.75, 11.32], [6.77, 6.77, 13.54], [4.51, 6.77, 13.54], [6.77, 4.51, 13.54], [4.51, 4.51, 15.8], [6.77, 6.77, 15.8], [6.77, 6.77, 18.05], [4.51, 6.77, 18.05], [6.77, 4.51, 18.05], [4.51, 4.51, 20.31], [6.77, 6.77, 20.31], [6.77, 6.77, 22.56], [4.51, 6.77, 22.56], [6.77, 4.51, 22.56], [4.22, 4.6, 24.41], [7.21, 7.31, 24.86], [6.79, 6.48, 26.83], [4.56, 6.7, 25.92], [6.65, 4.55, 25.47], [7.83, 8.63, 50.28], [8.78, 2.16, 50.53], [8.74, 2.24, 47.65], [7.87, 8.5, 47.5], [7.86, 8.53, 44.52], [8.76, 2.22, 44.52], [8.76, 2.22, 41.55], [7.86, 8.53, 41.55], [7.86, 8.53, 38.59], [8.76, 2.22, 38.59], [8.76, 2.22, 35.62], [7.86, 8.53, 35.62], [7.89, 8.61, 32.59], [8.77, 2.22, 32.69], [8.76, 2.63, 29.36], [7.77, 8.59, 29.81], [0.61, 5.02, 50.28], [1.56, 7.57, 50.53], [1.53, 7.65, 47.65], [0.65, 4.89, 47.5], [0.64, 4.93, 44.52], [1.54, 7.63, 44.52], [1.54, 7.63, 41.55], [0.64, 4.93, 41.55], [0.64, 4.93, 38.59], [1.54, 7.63, 38.59], [1.54, 7.63, 35.62], [0.64, 4.93, 35.62], [0.59, 5.02, 32.49], [1.55, 7.62, 32.72], [0.94, 8.21, 28.27], [0.59, 5.18, 29.75], [4.22, 6.82, 50.28], [5.17, 0.36, 50.53], [5.14, 0.43, 47.65], [4.26, 6.69, 47.5], [4.25, 6.73, 44.52], [5.15, 0.42, 44.52], [5.15, 0.42, 41.55], [4.25, 6.73, 41.55], [4.25, 6.73, 38.59], [5.15, 0.42, 38.59], [5.15, 0.42, 35.62], [4.25, 6.73, 35.62], [4.23, 6.8, 32.49], [5.16, 0.4, 32.69], [5.1, 0.48, 29.32], [4.16, 6.79, 29.73], [6.02, 3.21, 50.28], [6.98, 5.77, 50.53], [6.94, 5.84, 47.65], [6.06, 3.08, 47.5], [6.05, 3.12, 44.52], [6.95, 5.83, 44.52], [6.95, 5.83, 41.55], [6.05, 3.12, 41.55], [6.05, 3.12, 38.59], [6.95, 5.83, 38.59], [6.95, 5.83, 35.62], [6.05, 3.12, 35.62], [6.01, 3.2, 32.73], [6.94, 5.83, 32.75], [6.81, 6.06, 29.3], [5.99, 3.18, 29.33], [2.42, 1.41, 50.28], [3.37, 3.97, 50.53], [3.33, 4.04, 47.65], [2.46, 1.28, 47.5], [2.44, 1.32, 44.52], [3.35, 4.02, 44.52], [3.35, 4.02, 41.55], [2.44, 1.32, 41.55], [2.44, 1.32, 38.59], [3.35, 4.02, 38.59], [3.35, 4.02, 35.62], [2.44, 1.32, 35.62], [2.43, 1.39, 32.76], [3.34, 4.02, 32.7], [3.21, 4.24, 29.35], [2.36, 1.27, 29.32]], "relaxed_positions_A": [[8.9, 8.71, 7.43], [2.13, 2.97, 7.07], [2.06, 2.16, 9.14], [8.83, 1.91, 8.83], [1.76, 8.96, 9.67], [8.74, 0.01, 11.48], [2.73, 2.24, 11.32], [2.26, 2.26, 13.54], [0.0, 2.26, 13.54], [2.26, 0.0, 13.54], [0.0, 0.0, 15.8], [2.26, 2.26, 15.8], [2.26, 2.26, 18.05], [0.0, 2.26, 18.05], [2.26, 0.0, 18.05], [0.0, 0.0, 20.31], [2.26, 2.26, 20.31], [2.26, 2.26, 22.56], [0.0, 2.26, 22.56], [2.26, 0.0, 22.56], [0.08, 0.07, 24.33], [1.71, 2.69, 24.81], [2.52, 1.88, 26.66], [8.96, 3.02, 27.33], [2.5, 9.01, 25.38], [8.9, 4.2, 7.43], [2.13, 7.48, 7.07], [2.06, 6.67, 9.14], [8.83, 6.42, 8.83], [1.76, 4.45, 9.67], [8.74, 4.52, 11.48], [2.73, 6.75, 11.32], [2.26, 6.77, 13.54], [0.0, 6.77, 13.54], [2.26, 4.51, 13.54], [0.0, 4.51, 15.8], [2.26, 6.77, 15.8], [2.26, 6.77, 18.05], [0.0, 6.77, 18.05], [2.26, 4.51, 18.05], [0.0, 4.51, 20.31], [2.26, 6.77, 20.31], [2.26, 6.77, 22.56], [0.0, 6.77, 22.56], [2.26, 4.51, 22.56], [8.97, 4.5, 24.37], [1.91, 6.16, 24.79], [2.56, 7.08, 26.78], [0.01, 0.15, 26.96], [3.17, 4.44, 27.48], [4.39, 8.71, 7.43], [6.64, 2.97, 7.07], [6.57, 2.16, 9.14], [4.32, 1.91, 8.83], [6.27, 8.96, 9.67], [4.23, 0.01, 11.48], [7.24, 2.24, 11.32], [6.77, 2.26, 13.54], [4.51, 2.26, 13.54], [6.77, 0.0, 13.54], [4.51, 0.0, 15.8], [6.77, 2.26, 15.8], [6.77, 2.26, 18.05], [4.51, 2.26, 18.05], [6.77, 0.0, 18.05], [4.51, 0.0, 20.31], [6.77, 2.26, 20.31], [6.77, 2.26, 22.56], [4.51, 2.26, 22.56], [6.77, 0.0, 22.56], [4.95, 8.97, 24.57], [7.12, 1.75, 24.87], [6.34, 2.73, 26.68], [4.41, 2.33, 25.52], [5.21, 0.21, 27.45], [4.39, 4.2, 7.43], [6.64, 7.48, 7.07], [6.57, 6.67, 9.14], [4.32, 6.42, 8.83], [6.27, 4.45, 9.67], [4.23, 4.52, 11.48], [7.24, 6.75, 11.32], [6.77, 6.77, 13.54], [4.51, 6.77, 13.54], [6.77, 4.51, 13.54], [4.51, 4.51, 15.8], [6.77, 6.77, 15.8], [6.77, 6.77, 18.05], [4.51, 6.77, 18.05], [6.77, 4.51, 18.05], [4.51, 4.51, 20.31], [6.77, 6.77, 20.31], [6.77, 6.77, 22.56], [4.51, 6.77, 22.56], [6.77, 4.51, 22.56], [4.2, 4.62, 24.42], [7.18, 7.3, 24.81], [6.79, 6.46, 26.83], [4.51, 6.71, 25.93], [6.62, 4.55, 25.39], [7.82, 8.63, 50.34], [8.77, 2.17, 50.59], [8.74, 2.24, 47.71], [7.86, 8.51, 47.56], [7.85, 8.54, 44.58], [8.75, 2.23, 44.58], [8.75, 2.23, 41.61], [7.85, 8.54, 41.61], [7.85, 8.54, 38.65], [8.75, 2.23, 38.65], [8.75, 2.23, 35.68], [7.85, 8.54, 35.68], [7.88, 8.56, 32.58], [8.76, 2.23, 32.67], [8.81, 2.63, 29.12], [7.73, 8.63, 29.8], [0.6, 5.03, 50.34], [1.55, 7.58, 50.59], [1.52, 7.66, 47.71], [0.64, 4.9, 47.56], [0.63, 4.93, 44.58], [1.53, 7.64, 44.58], [1.53, 7.64, 41.61], [0.63, 4.93, 41.61], [0.63, 4.93, 38.65], [1.53, 7.64, 38.65], [1.53, 7.64, 35.68], [0.63, 4.93, 35.68], [0.62, 4.97, 32.47], [1.54, 7.65, 32.71], [0.87, 8.22, 28.22], [0.63, 5.13, 29.73], [4.21, 6.83, 50.34], [5.16, 0.37, 50.59], [5.13, 0.44, 47.71], [4.25, 6.7, 47.56], [4.24, 6.74, 44.58], [5.14, 0.42, 44.58], [5.14, 0.42, 41.61], [4.24, 6.74, 41.61], [4.24, 6.74, 38.65], [5.14, 0.42, 38.65], [5.14, 0.42, 35.68], [4.24, 6.74, 35.68], [4.24, 6.75, 32.46], [5.14, 0.43, 32.72], [5.1, 0.46, 29.26], [4.19, 6.78, 29.7], [6.02, 3.22, 50.34], [6.97, 5.78, 50.59], [6.93, 5.85, 47.71], [6.06, 3.09, 47.56], [6.04, 3.13, 44.58], [6.95, 5.84, 44.58], [6.95, 5.84, 41.61], [6.04, 3.13, 41.61], [6.04, 3.13, 38.65], [6.95, 5.84, 38.65], [6.95, 5.84, 35.68], [6.04, 3.13, 35.68], [6.05, 3.14, 32.84], [6.94, 5.83, 32.73], [6.86, 6.04, 29.3], [6.02, 3.15, 29.29], [2.41, 1.42, 50.34], [3.36, 3.98, 50.59], [3.32, 4.05, 47.71], [2.45, 1.29, 47.56], [2.44, 1.33, 44.58], [3.34, 4.03, 44.58], [3.34, 4.03, 41.61], [2.44, 1.33, 41.61], [2.44, 1.33, 38.65], [3.34, 4.03, 38.65], [3.34, 4.03, 35.68], [2.44, 1.33, 35.68], [2.44, 1.34, 32.86], [3.35, 4.02, 32.71], [3.27, 4.25, 29.31], [2.35, 1.28, 29.25]], "largest_force_eV_per_A": 0.024}, "notes_on_the_results": {"warnings": ["In r²SCAN's narrower gaps the two crystals' bands overlap, so charge that passes between them may make the offsets too small.", "The joined cell has rearranged, moving an atom of F in KHgF₃ by 2.4 Å and an atom of Ge in GeTe by 1.8 Å, and another search could end elsewhere.", "The crystals have begun to react or mix, and the values include that. These atoms have lost at least half of their shortest bonds to their own crystal, and are bonded to the other: 2 F of KHgF₃ (from Hg to Ge).", "In the joined cell, through much of the slab of KHgF₃, some distances between neighbours have changed by about 0.6 Å beyond any strain, so it may no longer have the structure that is named."]}, "run_times": ["structure search with the learned potential PET-MAD and D3 (180 atoms): 633 s on 16 vCPUs (AMD EPYC).", "r²SCAN+rVV10 potentials and edges of a bulk crystal in our DFT code, 2 runs (2 to 5 atoms): 3 to 4 s each on 16 vCPUs (AMD EPYC).", "HSE06 band edges of a bulk crystal in our DFT code, 2 runs (2 to 5 atoms): 5 to 11 s each on 16 vCPUs (AMD EPYC, Intel Xeon).", "r²SCAN+rVV10 relaxation of a slab in our DFT code, 5 runs (80 to 180 atoms): 77 to 1,422 s each on 16 vCPUs (AMD EPYC, Intel Xeon).", "r²SCAN+rVV10 single point of a slab in our DFT code, 2 runs (180 atoms): 289 to 638 s each on 60 vCPUs (Intel Xeon).", "r²SCAN+rVV10 single point of a slab in our DFT code, 3 runs (80 to 100 atoms): 146 to 192 s each on 16 vCPUs (Intel Xeon)."]}